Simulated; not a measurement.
{"title": "Ordered monolayers of R–C≡CH (R = dodecyl) on bare Rh(111)", "method": "Plane-wave PAW DFT in VASP 6.6.1, at 0 K with no vibrations. rev-vdW-DF2 relaxed the structures, and r²SCAN+rVV10, optB88-vdW and BEEF-vdW are single points on those. The three vdW-DFs use VASP's recommended PAW datasets at 500 eV, and r²SCAN+rVV10 harder ones at 600 eV. The single points have real-space projectors, a dipole correction and on a metal a finer mesh of k-points than the relaxations. Smearing is Gaussian, of 0.15 eV on a metal and otherwise 0.03, and energies are extrapolated to none. At each density, rigid molecules with extended chains were packed from random starts, the learned potential PET-MAD-S with D3 relaxed and varied the best of those, and DFT relaxed the lowest few. The free molecule is the lowest of up to four conformers, with its chain extended.", "known_errors": "This kind of calculation missed our marks against measured monolayers, each of which was compared at its measured density, or else at the one with the lowest energy per molecule. For 33 layers the change of work function was off by 0.5 to 0.6 eV (69 to 87%, by the functional), mostly too negative, which is about as poor as guessing one value. Only 8 of those were measured from a clean face, and there rev-vdW-DF2 was off by 0.4 eV (56%). The tilts of 22 were off by 23° (109%), mostly too large. The thicknesses of 13 were off by 18%, and the densities of 18 by 19%, both mostly too small. The energies are unchecked. A second, harder search of 55 random layers found a packing over 0.1 eV lower for 3 of them, by up to 0.3 eV (16%). It moved their changes of work function, which depend strongly on the packing, by about 0.14 eV (12%) on average, and by up to 1.6 eV. Finer k-points moved 16 layers' energies by at most 0.02 eV (0.3% on average). The layer is a perfect crystal with at most three molecules in its cell, on a flat face. So small a cell can space the heads unevenly, which overstates a layer's crowding. A real layer has disordered chains, domains and pinholes, and may rebuild the face, as thiolates do on Cu, Ag and Au by binding adatoms. The search started from the stated form of the head, with acidic protons free to move, so another form may be lower. No barrier to forming the layer, or to its falling apart, was calculated. The energies leave out the entropy that a gas loses on binding, and any solvent, so they don't by themselves say which density forms. ", "face": {"name": "bare Rh(111)", "made": "The slab was cut from the bulk crystal, with 4 atomic layers. The lowest 2 are held at the bulk's places. It keeps the lattice constants of r²SCAN+rVV10, and was relaxed again in each layer's own cell.", "caveat": "In r²SCAN+rVV10 this slab is slightly lower with weak magnetic moments, which are probably an artefact of the functional."}, "molecule": {"formula": "C₁₄H₂₆", "smiles": "C#CCCCCCCCCCCCC", "R": "dodecyl"}, "equation": "R–C≡CH → RCC* + ½ H₂", "notation": "* marks what is on the face, and a negative energy is downhill from the clean face and the gas. A tilt is from the face's normal, and the thickness runs from the clean face's highest atom to each molecule's highest, both other than H, and is averaged over the cell's molecules. The change of work function is that of the vacuum level over the face, against that under the slab.", "layers": [{"molecules_per_nm²": 5.36, "area_per_molecule_Å²": 18.6, "molecules_in_the_cell": 1, "k_points": "10×10", "energy_of_the_equation_per_molecule_eV": {"rev-vdW-DF2": -2.83, "r²SCAN+rVV10": -3.02, "optB88-vdW": -3.09, "BEEF-vdW": -2.25}, "energy_per_area_in_rev-vdW-DF2_eV_per_nm²": -15.2, "change_of_work_function_eV": {"rev-vdW-DF2": -1.53, "r²SCAN+rVV10": -1.46, "optB88-vdW": -1.48, "BEEF-vdW": -1.33}, "work_function_of_the_clean_slab_eV": {"rev-vdW-DF2": 5.46, "r²SCAN+rVV10": 5.25, "optB88-vdW": 5.47, "BEEF-vdW": 5.36}, "tilt_of_each_tail_degrees": [2], "thickness_Å": 17.2, "gauche_bonds_within_the_cell's_tails": 0, "each_molecule's_bonds_to_the_face_Å": ["C–Rh 1.96, C–Rh 2.04, C–Rh 2.06, C–Rh 2.13, C–Rh 2.15"], "packings_relaxed_with_the_potential": 50, "DFT's_other_packings_above_it_eV_per_molecule": [0.03, 0.22]}, {"molecules_per_nm²": 4.6, "area_per_molecule_Å²": 21.7, "molecules_in_the_cell": 2, "k_points": "5×9", "energy_of_the_equation_per_molecule_eV": {"rev-vdW-DF2": -2.96, "r²SCAN+rVV10": -3.19, "optB88-vdW": -3.21, "BEEF-vdW": -2.22}, "energy_per_area_in_rev-vdW-DF2_eV_per_nm²": -13.6, "change_of_work_function_eV": {"rev-vdW-DF2": -1.46, "r²SCAN+rVV10": -1.41, "optB88-vdW": -1.43, "BEEF-vdW": -1.29}, "work_function_of_the_clean_slab_eV": {"rev-vdW-DF2": 5.46, "r²SCAN+rVV10": 5.25, "optB88-vdW": 5.47, "BEEF-vdW": 5.36}, "tilt_of_each_tail_degrees": [37, 36], "thickness_Å": 14.3, "gauche_bonds_within_the_cell's_tails": 0, "each_molecule's_bonds_to_the_face_Å": ["C–Rh 1.97, C–Rh 2.03, C–Rh 2.06, C–Rh 2.10, C–Rh 2.15", "C–Rh 1.97, C–Rh 2.02, C–Rh 2.05, C–Rh 2.13, C–Rh 2.16, C–Rh 2.63"], "packings_relaxed_with_the_potential": 80, "DFT's_other_packings_above_it_eV_per_molecule": [0.01, 0.07]}, {"molecules_per_nm²": 4.02, "area_per_molecule_Å²": 24.9, "molecules_in_the_cell": 1, "k_points": "9×9", "energy_of_the_equation_per_molecule_eV": {"rev-vdW-DF2": -3.01, "r²SCAN+rVV10": -3.29, "optB88-vdW": -3.23, "BEEF-vdW": -2.23}, "energy_per_area_in_rev-vdW-DF2_eV_per_nm²": -12.1, "change_of_work_function_eV": {"rev-vdW-DF2": -1.49, "r²SCAN+rVV10": -1.45, "optB88-vdW": -1.46, "BEEF-vdW": -1.34}, "work_function_of_the_clean_slab_eV": {"rev-vdW-DF2": 5.47, "r²SCAN+rVV10": 5.24, "optB88-vdW": 5.46, "BEEF-vdW": 5.36}, "tilt_of_each_tail_degrees": [46], "thickness_Å": 12.6, "gauche_bonds_within_the_cell's_tails": 0, "each_molecule's_bonds_to_the_face_Å": ["C–Rh 1.91, C–Rh 2.10, C–Rh 2.14, C–Rh 2.14, C–Rh 2.20"], "packings_relaxed_with_the_potential": 61, "DFT's_other_packings_above_it_eV_per_molecule": [0.04, 0.06]}], "between_the_densities": {"molecules_per_nm²_with_the_lowest_energy_per_molecule": {"rev-vdW-DF2": 4.02, "r²SCAN+rVV10": 4.02, "optB88-vdW": 4.02, "BEEF-vdW": 5.36}, "one_density_is_within_0.05_eV_of_the_lowest_in_every_method": true, "energy_of_each_added_molecule_eV": {"from 4.02 to 4.60 per nm²": {"rev-vdW-DF2": -2.6, "r²SCAN+rVV10": -2.5, "optB88-vdW": -3.1, "BEEF-vdW": -2.2}, "from 4.60 to 5.36 per nm²": {"rev-vdW-DF2": -2.0, "r²SCAN+rVV10": -2.0, "optB88-vdW": -2.3, "BEEF-vdW": -2.5}}, "note": "An added molecule's energy is a small difference between two layers, which magnifies their errors several times."}, "structure_of_one_layer": {"molecules_per_nm²": 4.6, "cell_Å": [[-6.696, -6.959, 0.0], [4.018, -2.32, 0.0], [0.0, 0.0, 42.0]], "atoms_Å": ["Rh 2.68 -3.09 1.00 held", "Rh 0.00 -1.55 3.19 held", "Rh 1.34 -2.30 5.35", "Rh 2.61 -3.10 7.53", "Rh 0.00 -3.09 1.00 held", "Rh 1.34 -3.87 3.19 held", "Rh -1.33 -2.32 5.35", "Rh -0.03 -3.07 7.51", "Rh -2.68 -7.73 1.00 held", "Rh -5.36 -6.19 3.19 held", "Rh -4.02 -6.97 5.39", "Rh -2.70 -7.67 7.56", "Rh 1.34 -0.77 1.00 held", "Rh 2.68 -1.55 3.19 held", "Rh 0.02 0.01 5.35", "Rh 1.32 -0.78 8.02", "Rh -1.34 -5.41 1.00 held", "Rh 0.00 -6.19 3.19 held", "Rh -2.66 -4.65 5.35", "Rh -1.33 -5.39 7.97", "Rh -4.02 -5.41 1.00 held", "Rh -2.68 -6.19 3.19 held", "Rh -1.33 -6.96 5.37", "Rh -4.07 -5.41 7.58", "Rh -2.68 -3.09 1.00 held", "Rh -1.34 -3.87 3.19 held", "Rh -0.01 -4.65 5.36", "Rh -2.68 -3.00 7.55", "C -6.92 -6.77 8.91", "C -8.26 -6.68 9.34", "C -8.92 -7.12 10.61", "C -8.26 -8.31 11.32", "C -9.10 -8.71 12.54", "C -8.55 -9.86 13.38", "C -9.49 -10.20 14.53", "C -9.00 -11.32 15.45", "C -10.00 -11.62 16.57", "C -9.57 -12.73 17.53", "C -10.60 -12.99 18.63", "C -10.20 -14.09 19.61", "C -11.22 -14.32 20.72", "C -10.82 -15.42 21.70", "H -8.95 -6.25 11.30", "H -9.97 -7.37 10.39", "H -8.19 -9.16 10.62", "H -7.23 -8.05 11.63", "H -9.22 -7.82 13.20", "H -10.12 -8.97 12.20", "H -8.40 -10.75 12.73", "H -7.55 -9.60 13.77", "H -9.66 -9.29 15.14", "H -10.48 -10.48 14.12", "H -8.82 -12.24 14.86", "H -8.02 -11.05 15.90", "H -10.98 -11.88 16.12", "H -10.19 -10.69 17.15", "H -8.60 -12.47 17.99", "H -9.40 -13.66 16.96", "H -11.58 -13.25 18.17", "H -10.78 -12.05 19.19", "H -10.05 -15.04 19.05", "H -9.22 -13.85 20.06", "H -12.20 -14.56 20.26", "H -11.37 -13.37 21.27", "H -10.68 -16.38 21.18", "H -9.88 -15.17 22.21", "H -11.59 -15.57 22.47", "C -2.85 -4.43 8.90", "C -4.16 -4.23 9.35", "C -4.83 -4.41 10.68", "C -4.32 -5.56 11.56", "C -5.29 -5.78 12.72", "C -4.87 -6.84 13.74", "C -5.94 -7.10 14.80", "C -5.57 -8.18 15.81", "C -6.64 -8.42 16.87", "C -6.28 -9.52 17.87", "C -7.34 -9.74 18.94", "C -6.97 -10.83 19.95", "C -8.03 -11.04 21.04", "C -7.65 -12.13 22.03", "H -4.74 -3.45 11.23", "H -5.91 -4.55 10.50", "H -4.23 -6.47 10.95", "H -3.30 -5.33 11.94", "H -5.46 -4.82 13.25", "H -6.28 -6.07 12.29", "H -4.64 -7.79 13.22", "H -3.92 -6.53 14.23", "H -6.15 -6.15 15.34", "H -6.89 -7.37 14.30", "H -5.37 -9.13 15.27", "H -4.61 -7.92 16.31", "H -7.60 -8.68 16.37", "H -6.84 -7.47 17.41", "H -5.31 -9.26 18.35", "H -6.10 -10.46 17.32", "H -8.31 -9.99 18.46", "H -7.52 -8.79 19.48", "H -6.80 -11.78 19.41", "H -6.00 -10.58 20.42", "H -8.99 -11.28 20.56", "H -8.19 -10.09 21.57", "H -7.49 -13.10 21.52", "H -6.71 -11.89 22.56", "H -8.43 -12.28 22.79"]}, "run_times": ["rev-vdW-DF2 relaxation of a molecule in VASP, with the learned potential PET-MAD-S choosing the steps (40 atoms): 304 s on 32 vCPUs (Intel Xeon).", "single points of a molecule in VASP, in rev-vdW-DF2, optB88-vdW, BEEF-vdW (40 atoms): 408 s on 32 vCPUs (AMD EPYC).", "single points of a molecule in VASP, in r²SCAN+rVV10 (40 atoms): 608 s on 32 vCPUs (AMD EPYC).", "rev-vdW-DF2 relaxation of a molecule in VASP, with the learned potential PET-MAD-S choosing the steps (2 atoms): 160 s on 8 vCPUs (AMD EPYC).", "single points of a molecule in VASP, in rev-vdW-DF2, optB88-vdW, BEEF-vdW (2 atoms): 206 s on 8 vCPUs (AMD EPYC).", "single points of a molecule in VASP, in r²SCAN+rVV10 (2 atoms): 183 s on 8 vCPUs (AMD EPYC).", "search over packings with the learned potential PET-MAD-S and D3, 2 runs (51 to 55 atoms): 191 to 288 s each on 16 vCPUs (AMD EPYC, Intel Xeon).", "rev-vdW-DF2 relaxation in VASP, with the learned potential PET-MAD-S choosing the steps, 9 runs (51 to 106 atoms): 1,158 to 3,478 s each on 32 vCPUs (AMD EPYC, Intel Xeon).", "rev-vdW-DF2 relaxation in VASP, with the learned potential PET-MAD-S choosing the steps, 7 runs (12 to 28 atoms): 943 to 4,140 s each on 16 vCPUs (AMD EPYC, Intel Xeon).", "single points in VASP, in rev-vdW-DF2, optB88-vdW, BEEF-vdW, 4 runs (51 to 106 atoms): 1,902 to 6,223 s each on 32 vCPUs (AMD EPYC, Intel Xeon).", "single points in VASP, in r²SCAN+rVV10, 6 runs (12 to 106 atoms): 2,549 to 14,069 s each on 32 vCPUs (AMD EPYC).", "single points in VASP, in rev-vdW-DF2, with spin, 3 runs (51 to 106 atoms): 887 to 2,022 s each on 32 vCPUs (AMD EPYC, Intel Xeon).", "single points in VASP, in rev-vdW-DF2, optB88-vdW, BEEF-vdW, 4 runs (12 to 28 atoms): 2,580 to 6,991 s each on 16 vCPUs (AMD EPYC, Intel Xeon).", "search over packings with the learned potential PET-MAD-S and D3 (106 atoms): 654 s on 32 vCPUs (AMD EPYC)."]}